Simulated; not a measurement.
{"formula": "Ra3MnPaS6", "space_group": "R-3c", "property": "Bader charges", "method": {"name": "r²SCAN+rVV10, with Bader's analysis of the density", "program": "our DFT code", "known_error": "In our tests on over 100 crystals, our DFT code's and VASP's mean charges of an element differed by 0.01 e in the median, and by about 0.3 e at most, in perchlorates, where our DFT code's match a calculation with all the electrons."}, "notes": ["A Bader charge is not an oxidation state: in a salt it's usually smaller, and in an alloy it also counts how the atoms share the space.", "Our own script averages the atoms' charges, and gives any maximum of the density on a bond between two like atoms of a non-metal or metalloid to those atoms.", "The values leave out spin–orbit coupling.", "The remaining notes are on the crystal's structure and ground state.", "Nearly all the compounds of Ra from which the hull is built are copies of like elements' compounds, so a missing competing phase is likelier than usual.", "Few compounds of Pa have been made, so a missing competing phase is likelier than usual.", "A partly filled 5f shell has several states in r²SCAN, and a calculation can end in one that is up to 0.1 eV per atom above the lowest, with another gap and another ranking of the magnetic orders.", "r²SCAN puts the filled 5f levels of protactinium too high and the empty ones too low, so the real gap may be much wider than r²SCAN's.", "The ground state's band edges weren't searched for again with spin–orbit coupling, so its gap with that may be too wide. The ground state's two gaps alone don't show whether spin–orbit coupling has inverted the bands.", "With spin–orbit coupling a gap in r²SCAN+rVV10 is usually too narrow, unless the bands are inverted, so it needn't be nearer the real one than the gap without.", "r²SCAN+rVV10 can choose the wrong magnetic order, or give one to a crystal that really has none."], "caution": "The crystal's structure or ground state is in some doubt; see the notes after the results.", "structure": {"cell": {"a": 12.35, "c": 13.813}, "sites": [["Ra", "18e", 0.3795, 0, 0.25], ["Mn", "6b", 0, 0, 0], ["Pa", "6a", 0, 0, 0.25], ["S", "36f", 0.024, 0.1765, 0.3825]], "relaxed_in": "r²SCAN+rVV10", "starting_structure": "a guess, made by putting other elements into another crystal's structure, with its cell estimated from like compounds, by learned potentials and a fit to DFT's volumes"}, "values": {"mean_charges_e": {"Ra": 1.52, "Mn": 1.24, "Pa": 2.15, "S": -1.32}, "mean_basin_volumes_Å3": {"Ra": 30.1, "Mn": 11.5, "Pa": 22.1, "S": 30.0}}, "ground_state": {"method": "r²SCAN+rVV10", "program": "our DFT code", "energy_above_hull_meV_per_atom": 0, "magnetic_order": "antiferromagnetic"}, "notes_on_the_results": {"notes": ["The remaining notes are on the crystal's structure and ground state.", "The ground state's moments on protactinium are the spins alone, without the orbital moments that spin–orbit coupling brings. The real moments on protactinium, and their order, may be quite different, or they may vanish."]}, "run_times": {"this_property": ["Our DFT code, r²SCAN+rVV10 single point with Bader charges (44 atoms, 40 k-points, spin-polarised): 6.3 min on 16 vCPUs (Intel Xeon)."]}}